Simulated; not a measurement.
{"formula": "Li2AgPS4", "space_group": "Pmn2_1", "property": "orbital make-up of the electronic states", "method": {"name": "r²SCAN, with Löwdin's projections of the states", "program": "our DFT code", "known_error": "In our tests on 61 crystals, our DFT code and VASP agreed within 0.05 eV on a centre and 1 point on a share nine times in ten, but another choice of orbitals often changes a share by 10 to 60% of itself, and typically moves a centre by 0.1 eV, or by 0.3 for an early metal's d and 0.7 for a metal's p."}, "notes": ["Our DFT code projects the states on free atoms' orbitals, made orthogonal by Löwdin's method, and our own script averages over energy, so counts and shares are approximate.", "A shell's centre is the mean energy of the middle 80% of its filled states, over all its element's atoms, and its marks are the means around their 10% and 90% points. Its count includes its share of the bonds, so a formally empty shell has one too.", "Energies are from the valence-band top, and states are counted down to −12 eV, or −17 for P 3p and S 3p. A shell may have gaps between its marks, so its centre is a mean and needn't be a level. Weight in a distant band can pull a mark far out, and the centre too.", "The shares of the highest filled and the lowest empty state are means over any states that are degenerate with them. Those within 0.3 eV can differ, since a flatter band nearby can outweigh that state.", "The remaining notes are on the crystal's structure and ground state.", "r²SCAN puts Cu's and Ag's filled d levels too high, so such a compound's gap is typically 0.6 to 1.1 eV too narrow, and can close."], "caution": "Some of these results are doubtful; see the notes after them.", "structure": {"cell": {"a": 7.708, "b": 6.566, "c": 6.35}, "sites": [["Li", "4b", 0.2451, 0.1877, 0], ["Ag", "2a", 0, 0.3496, 0.4942], ["P", "2a", 0, 0.6874, 0.9939], ["S", "2a", 0, 0.3904, 0.8941], ["S", "2a", 0, 0.7019, 0.3166], ["S", "4b", 0.2167, 0.8339, 0.8812]], "relaxed_in": "r²SCAN", "starting_structure": "a guess, made by putting other elements into another crystal's structure, and relaxing or resizing it with learned potentials"}, "values": {"filled_shells": {"Ag 4d": {"electrons_per_atom": 9.9, "centre_eV": -2.57, "lower_mark_eV": -3.6, "upper_mark_eV": -0.7}, "P 3p": {"electrons_per_atom": 2.8, "centre_eV": null, "lower_mark_eV": null, "upper_mark_eV": -4.2}, "S 3p": {"electrons_per_atom": 4.8, "centre_eV": -2.4, "lower_mark_eV": -5.6, "upper_mark_eV": -0.4}}, "shares_within_0.3_eV_of_the_valence_band_top_percent": {"S 3p": 75, "Ag 4d": 22, "the rest": 3}, "shares_within_0.3_eV_of_the_conduction_band_bottom_percent": {"S 3p": 44, "P 3p": 5, "Ag 4d": 1, "the rest": 50}, "shares_of_the_highest_filled_state_percent": {"S 3p": 80, "Ag 4d": 18, "the rest": 2}, "shares_of_the_lowest_empty_state_percent": {"S 3p": 41, "P 3p": 5, "Ag 4d": 1, "the rest": 53}}, "ground_state": {"method": "r²SCAN", "program": "our DFT code", "energy_above_hull_meV_per_atom": 0, "magnetic_order": "none"}, "notes_on_the_results": {"notes": ["Part of P 3p lies far down, among the s bands, which pull its lower mark down to −12.8 eV, and can pull its centre too, which comes out at −7.64 eV, so neither is given as a value.", "The rest of the states lies in shells that aren't named, such as most elements' outer s, or in no orbital, as between the atoms. At the conduction-band bottom it is so large that the named shells are a poor description. Most metals' empty p shells aren't projected on, so their neighbours' counts and shares take in part of that weight."]}, "run_times": {"this_property": ["Our DFT code, r²SCAN single point with density of states (16 atoms, 4×4×4 k-mesh, 648-point k-mesh for the density of states): 33 s on 16 vCPUs (Intel Xeon)."]}}